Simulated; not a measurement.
{"title": "Ordered monolayers of R–PO(OH)₂ (R = undecyl) on bare rutile SnO₂(110)", "method": "Plane-wave PAW DFT in VASP 6.6.1, at 0 K with no vibrations. rev-vdW-DF2 relaxed the structures, and r²SCAN+rVV10, optB88-vdW and BEEF-vdW are single points on those. The three vdW-DFs use VASP's recommended PAW datasets at 500 eV, and r²SCAN+rVV10 harder ones at 600 eV. The single points have real-space projectors, a dipole correction and on a metal a finer mesh of k-points than the relaxations. Smearing is Gaussian, of 0.15 eV on a metal and otherwise 0.03, and energies are extrapolated to none. At each density, rigid molecules with extended chains were packed from random starts, the learned potential PET-MAD-S with D3 relaxed and varied the best of those, and DFT relaxed the lowest few. The free molecule is the lowest of up to four conformers, with its chain extended. A second search on the potential began from the lowest arrangements of the heads and their protons that it had found with ethyl tails.", "known_errors": "This kind of calculation missed our marks against measured monolayers, each of which was compared at its measured density, or else at the one with the lowest energy per molecule. For 33 layers the change of work function was off by 0.5 to 0.6 eV (69 to 87%, by the functional), mostly too negative, which is about as poor as guessing one value. Only 8 of those were measured from a clean face, and there rev-vdW-DF2 was off by 0.4 eV (56%). The tilts of 22 were off by 23° (109%), mostly too large. The thicknesses of 13 were off by 18%, and the densities of 18 by 19%, both mostly too small. The energies are unchecked. A second, harder search of 55 random layers found a packing over 0.1 eV lower for 3 of them, by up to 0.3 eV (16%). It moved their changes of work function, which depend strongly on the packing, by about 0.14 eV (12%) on average, and by up to 1.6 eV. Finer k-points moved 16 layers' energies by at most 0.02 eV (0.3% on average). The layer is a perfect crystal with at most three molecules in its cell, on a flat face. So small a cell can space the heads unevenly, which overstates a layer's crowding. A real layer has disordered chains, domains and pinholes, and may rebuild the face, as thiolates do on Cu, Ag and Au by binding adatoms. The search started from the stated form of the head, with acidic protons free to move, so another form may be lower. No barrier to forming the layer, or to its falling apart, was calculated. The energies leave out the entropy that a gas loses on binding, and any solvent, so they don't by themselves say which density forms. ", "face": {"name": "bare rutile SnO₂(110)", "made": "The slab was cut from the bulk crystal, with 4 trilayers, of which the lowest 2 are held. Its back is bare and relaxed. It keeps the lattice constants of r²SCAN+rVV10, and was relaxed again in each layer's own cell.", "caveat": "Binding on this face changes with the number of layers. On the bare slab, split water is bound about 0.1 eV (6%) more weakly than with five or six."}, "molecule": {"formula": "C₁₁H₂₅O₃P", "smiles": "OP(=O)(O)CCCCCCCCCCC", "R": "undecyl"}, "equation": "R–PO(OH)₂ → RPO₃H* + H*", "notation": "* marks what is on the face, and a negative energy is downhill from the clean face and the gas. The H* is on one of the face's anions. A tilt is from the face's normal, and the thickness runs from the clean face's highest atom to each molecule's highest, both other than H, and is averaged over the cell's molecules. The change of work function is that of the vacuum level over the face, against that under the slab. It leaves out band bending.", "layers": [{"molecules_per_nm²": 4.66, "area_per_molecule_Å²": 21.5, "molecules_in_the_cell": 2, "k_points": "3×3", "energy_of_the_equation_per_molecule_eV": {"rev-vdW-DF2": -3.38, "r²SCAN+rVV10": -3.71, "optB88-vdW": -3.89, "BEEF-vdW": -2.7}, "energy_per_area_in_rev-vdW-DF2_eV_per_nm²": -15.7, "change_of_work_function_eV": {"rev-vdW-DF2": -1.46, "r²SCAN+rVV10": -1.49, "optB88-vdW": -1.46, "BEEF-vdW": -1.38}, "tilt_of_each_tail_degrees": [36, 36], "thickness_Å": 14.1, "gauche_bonds_within_the_cell's_tails": 0, "each_molecule's_bonds_to_the_face_Å": ["O–Sn 2.05, O–Sn 2.11", "none"], "packings_relaxed_with_the_potential": 476, "DFT's_other_packings_above_it_eV_per_molecule": [0.05, 0.07], "doubts": ["Some of these results are doubtful; see the notes after them."], "notes_on_the_results": {"doubts": ["Not every molecule has a bond to the face, going by distances.", "A proton has passed between the cell's heads, which hold 0 and 2 acidic H, so the equation gives only their average form."]}}, {"molecules_per_nm²": 3.11, "area_per_molecule_Å²": 32.2, "molecules_in_the_cell": 2, "k_points": "2×3", "energy_of_the_equation_per_molecule_eV": {"rev-vdW-DF2": -4.08, "r²SCAN+rVV10": -4.53, "optB88-vdW": -4.57, "BEEF-vdW": -3.41}, "energy_per_area_in_rev-vdW-DF2_eV_per_nm²": -12.7, "change_of_work_function_eV": {"rev-vdW-DF2": -1.34, "r²SCAN+rVV10": -1.38, "optB88-vdW": -1.33, "BEEF-vdW": -1.27}, "tilt_of_each_tail_degrees": [53, 60], "thickness_Å": 10.0, "gauche_bonds_within_the_cell's_tails": 0, "each_molecule's_bonds_to_the_face_Å": ["O–Sn 2.10, O–Sn 2.12", "O–Sn 2.07"], "packings_relaxed_with_the_potential": 479, "DFT's_other_packings_above_it_eV_per_molecule": [0.02, 0.13], "doubts": ["Some of these results are doubtful; see the notes after them."], "notes_on_the_results": {"doubts": ["A proton has passed between the cell's heads, which hold 0 and 2 acidic H, so the equation gives only their average form."]}}, {"molecules_per_nm²": 2.33, "area_per_molecule_Å²": 42.9, "molecules_in_the_cell": 1, "k_points": "3×3", "energy_of_the_equation_per_molecule_eV": {"rev-vdW-DF2": -4.45, "r²SCAN+rVV10": -5.03, "optB88-vdW": -4.91, "BEEF-vdW": -3.76}, "energy_per_area_in_rev-vdW-DF2_eV_per_nm²": -10.4, "change_of_work_function_eV": {"rev-vdW-DF2": -1.21, "r²SCAN+rVV10": -1.24, "optB88-vdW": -1.2, "BEEF-vdW": -1.12}, "tilt_of_each_tail_degrees": [65], "thickness_Å": 8.1, "gauche_bonds_within_the_cell's_tails": 0, "each_molecule's_bonds_to_the_face_Å": ["O–Sn 2.06, O–Sn 2.07"], "packings_relaxed_with_the_potential": 240, "DFT's_other_packings_above_it_eV_per_molecule": [0.03, 0.04], "notes_on_the_results": {"doubts": ["Protons moved as it relaxed. In each cell the molecules have given 2 to the face, where by the equation they give 1. The values are of the relaxed structure."]}}], "between_the_densities": {"molecules_per_nm²_with_the_lowest_energy_per_molecule": {"rev-vdW-DF2": 2.33, "r²SCAN+rVV10": 2.33, "optB88-vdW": 2.33, "BEEF-vdW": 2.33}, "one_density_is_within_0.05_eV_of_the_lowest_in_every_method": true, "energy_of_each_added_molecule_eV": {"from 2.33 to 3.11 per nm²": {"rev-vdW-DF2": -3.0, "r²SCAN+rVV10": -3.0, "optB88-vdW": -3.6, "BEEF-vdW": -2.4}, "from 3.11 to 4.66 per nm²": {"rev-vdW-DF2": -2.0, "r²SCAN+rVV10": -2.1, "optB88-vdW": -2.5, "BEEF-vdW": -1.3}}, "note": "An added molecule's energy is a small difference between two layers, which magnifies their errors several times."}, "structure_of_one_layer": {"molecules_per_nm²": 3.11, "cell_Å": [[-9.087, 1.833, 0.0], [1.224, -7.332, 0.0], [0.0, 0.0, 48.0]], "atoms_Å": ["O -4.55 0.92 1.00 held", "Sn -2.62 -1.83 2.57 held", "Sn -2.01 -5.50 2.16 held", "O -2.03 0.10 2.29 held", "O -3.22 -3.77 2.29 held", "O -4.55 0.92 3.62 held", "O -2.62 -1.83 4.56 held", "Sn -4.55 0.92 5.63 held", "Sn -3.93 -2.75 5.90 held", "O -2.76 -4.42 5.74 held", "O -1.26 -6.58 5.75 held", "O -2.62 -1.83 7.17 held", "O -4.54 0.91 7.77", "Sn -2.61 -1.83 9.24", "Sn -2.01 -5.50 9.11", "O -2.05 0.15 9.19", "O -3.19 -3.81 9.20", "O -4.56 0.92 10.44", "O 0.05 -0.05 11.30", "Sn -4.52 0.91 12.52", "Sn -3.93 -2.75 12.55", "O -2.75 -4.43 12.47", "O -1.25 -6.61 12.44", "O -2.68 -1.81 13.95", "O -0.70 -4.58 1.00 held", "Sn -0.00 -0.00 2.57 held", "Sn 0.61 -3.67 2.16 held", "O -7.27 -3.56 2.29 held", "O -0.60 -1.94 2.29 held", "O -0.70 -4.58 3.62 held", "O -0.00 0.00 4.56 held", "Sn -0.70 -4.58 5.63 held", "Sn -1.31 -0.92 5.90 held", "O -0.14 -2.59 5.74 held", "O -7.72 -2.91 5.75 held", "O -0.00 -0.00 7.17 held", "O -0.70 -4.58 7.78", "Sn 0.00 -0.00 9.25", "Sn 0.61 -3.67 9.11", "O -7.30 -3.52 9.19", "O -0.56 -1.98 9.17", "O -0.69 -4.58 10.46", "O -5.28 -3.70 11.31", "Sn -0.68 -4.62 12.55", "Sn -1.27 -0.93 12.65", "O -0.13 -2.64 12.64", "O -7.71 -2.93 12.56", "O -0.02 -0.00 13.97", "O -7.17 -0.92 1.00 held", "Sn -5.24 -3.67 2.57 held", "Sn -5.86 -0.00 2.16 held", "O -4.65 -1.73 2.29 held", "O -5.84 -5.60 2.29 held", "O -7.17 -0.92 3.62 held", "O -5.24 -3.67 4.56 held", "Sn -7.17 -0.92 5.63 held", "Sn -6.56 -4.58 5.90 held", "O -6.61 1.08 5.74 held", "O -5.10 -1.08 5.75 held", "O -5.24 -3.67 7.17 held", "O -7.16 -0.93 7.78", "Sn -5.25 -3.68 9.25", "Sn -5.85 -0.00 9.09", "O -4.68 -1.69 9.22", "O -5.81 -5.65 9.17", "O -7.17 -0.90 10.46", "O -2.58 -1.83 11.30", "Sn -7.15 -0.94 12.54", "Sn -6.56 -4.62 12.68", "O -6.57 1.05 12.68", "O -5.09 -1.07 12.53", "O -5.21 -3.61 13.96", "O -0.90 -4.81 14.63", "P -2.25 -5.10 15.36", "O -3.12 -3.85 15.52", "O -3.08 -6.24 14.62", "C -1.88 -5.80 16.98", "C -1.39 -7.26 16.99", "C -1.14 -7.74 18.42", "C -0.82 -9.23 18.53", "C -0.47 -9.65 19.96", "C -0.19 -11.14 20.13", "C 0.20 -11.54 21.56", "C 0.49 -13.04 21.69", "C 0.85 -13.49 23.10", "C 1.17 -14.99 23.18", "C 1.53 -15.46 24.58", "H -2.56 -2.46 14.71", "H -2.81 -5.71 17.56", "H -1.15 -5.13 17.46", "H -2.14 -7.90 16.51", "H -0.46 -7.35 16.40", "H -0.31 -7.16 18.87", "H -2.03 -7.52 19.04", "H 0.02 -9.47 17.85", "H -1.68 -9.82 18.16", "H 0.42 -9.07 20.30", "H -1.29 -9.35 20.64", "H 0.63 -11.44 19.44", "H -1.08 -11.72 19.82", "H -0.61 -11.26 22.25", "H 1.09 -10.97 21.87", "H 1.32 -13.31 21.00", "H -0.39 -13.61 21.33", "H 1.71 -12.91 23.47", "H 0.00 -13.26 23.78", "H 0.31 -15.56 22.80", "H 2.00 -15.21 22.48", "H 0.70 -15.30 25.28", "H 2.41 -14.92 24.97", "H 1.77 -16.54 24.59", "O -6.04 0.34 16.40", "P -7.35 -0.42 15.94", "O -8.56 0.54 15.96", "O -7.08 -1.10 14.60", "C -7.65 -1.69 17.16", "C -6.42 -2.54 17.49", "C -6.82 -3.76 18.32", "C -5.63 -4.60 18.78", "C -6.07 -5.82 19.59", "C -4.92 -6.71 20.04", "C -5.37 -7.91 20.87", "C -4.21 -8.81 21.32", "C -4.65 -10.01 22.16", "C -3.48 -10.91 22.57", "C -3.90 -12.11 23.40", "H -4.62 -3.93 14.72", "H -8.45 -2.30 16.72", "H -8.06 -1.20 18.07", "H -5.93 -2.87 16.55", "H -5.68 -1.93 18.03", "H -7.39 -3.42 19.21", "H -7.50 -4.40 17.73", "H -4.94 -3.98 19.39", "H -5.05 -4.93 17.90", "H -6.65 -5.48 20.48", "H -6.78 -6.41 18.98", "H -4.20 -6.11 20.64", "H -4.36 -7.06 19.15", "H -6.09 -8.52 20.28", "H -5.93 -7.56 21.76", "H -3.49 -8.20 21.90", "H -3.66 -9.16 20.43", "H -5.18 -9.66 23.06", "H -5.38 -10.61 21.58", "H -2.95 -11.25 21.66", "H -2.74 -10.30 23.13", "H -4.63 -12.74 22.86", "H -4.37 -11.80 24.35", "H -3.03 -12.75 23.65", "H -5.39 0.56 15.65", "H 0.31 -0.67 15.04"]}, "run_times": ["rev-vdW-DF2 relaxation of a molecule in VASP, with the learned potential PET-MAD-S choosing the steps, 4 runs (40 atoms): 436 to 760 s each on 32 vCPUs (AMD EPYC).", "single points of a molecule in VASP, in rev-vdW-DF2, optB88-vdW, BEEF-vdW (40 atoms): 299 s on 32 vCPUs (Intel Xeon).", "single points of a molecule in VASP, in r²SCAN+rVV10 (40 atoms): 511 s on 32 vCPUs (AMD EPYC).", "search over packings with the learned potential PET-MAD-S and D3, 20 runs (74 to 152 atoms): 920 to 2,071 s each on 32 vCPUs (AMD EPYC, Intel Xeon).", "rev-vdW-DF2 relaxation in VASP, with the learned potential PET-MAD-S choosing the steps, 12 runs (72 to 152 atoms): 713 to 2,493 s each on 32 vCPUs (AMD EPYC).", "rev-vdW-DF2 relaxation in VASP, with the learned potential PET-MAD-S choosing the steps, 4 runs (48 atoms): 589 to 2,392 s each on 16 vCPUs (AMD EPYC).", "single points in VASP, in rev-vdW-DF2, optB88-vdW, BEEF-vdW, 4 runs (72 to 152 atoms): 796 to 1,672 s each on 32 vCPUs (AMD EPYC, Intel Xeon).", "single points in VASP, in r²SCAN+rVV10, 6 runs (48 to 152 atoms): 900 to 4,213 s each on 32 vCPUs (AMD EPYC).", "single points in VASP, in rev-vdW-DF2, with spin, 3 runs (88 to 152 atoms): 658 to 1,673 s each on 32 vCPUs (AMD EPYC, Intel Xeon).", "single points in VASP, in rev-vdW-DF2, optB88-vdW, BEEF-vdW, 2 runs (48 atoms): 1,268 to 2,372 s each on 16 vCPUs (AMD EPYC, Intel Xeon).", "search over packings with the learned potential PET-MAD-S and D3, 10 runs (61 to 88 atoms): 212 to 816 s each on 16 vCPUs (AMD EPYC, Intel Xeon)."]}